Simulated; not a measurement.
{"formula": "KBaCuH4", "space_group": "P2_1/m", "property": "Bader charges", "method": {"name": "r²SCAN, with Bader's analysis of the density", "program": "our DFT code", "known_error": "In our tests on over 100 crystals, our DFT code's and VASP's mean charges of an element differed by 0.01 e in the median, and by about 0.3 e at most, in perchlorates, where our DFT code's match a calculation with all the electrons."}, "notes": ["A Bader charge is not an oxidation state: in a salt it's usually smaller, and in an alloy it also counts how the atoms share the space.", "Our own script averages the atoms' charges, and gives any maximum of the density on a bond between two like atoms of a non-metal or metalloid to those atoms.", "The remaining notes are on the crystal's structure and ground state.", "The gap in r²SCAN is typically 20 to 30% too narrow, by our tests."], "values": {"mean_charges_e": {"K": 0.82, "Ba": 1.4, "Cu": 0.08, "H": -0.58}, "mean_basin_volumes_Å3": {"K": 25.4, "Ba": 28.1, "Cu": 17.8, "H": 13.9}}, "structure": {"cell": {"a": 5.805, "b": 5.808, "c": 7.635, "beta": 93.08}, "sites": [["K", "2e", 0.244, 0.25, 0.0957], ["Ba", "2e", 0.7686, 0.25, 0.5123], ["Cu", "2e", 0.2625, 0.25, 0.6988], ["H", "2e", 0.277, 0.25, 0.4823], ["H", "2e", 0.5145, 0.25, 0.7977], ["H", "4f", 0.0959, 0.0312, 0.7429]], "relaxed_in": "r²SCAN", "starting_structure": "a guess, made by putting other elements into another crystal's structure, and relaxing or resizing it with learned potentials"}, "ground_state": {"method": "r²SCAN", "program": "our DFT code", "energy_above_hull_meV_per_atom": 0, "magnetic_order": "none"}, "notes_on_the_results": {"notes": ["The remaining notes are on the crystal's structure and ground state.", "The crystal's relaxation began in space group P2_1 with 14 atoms in the primitive cell, and ended within 0.03 Å of the higher symmetry of space group P2_1/m."]}, "run_times": {"this_property": ["Our DFT code, r²SCAN single point with Bader charges (14 atoms, 150 k-points): 50 s on 4 vCPUs (Intel Xeon)."]}}